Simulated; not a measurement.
{"material": "Pm-3m TbMg(100) on R-3m AgInO₂(01-12)", "family": "metals on semiconductors and insulators", "design": {"substrate": "AgInO2", "film": "TbMg", "fit": 1}, "method": "One abrupt interface between two stoichiometric slabs in vacuum, at 0 K, with the film strained to the substrate. Indices are on the axes of each space group's standard setting. Each crystal was relaxed beforehand in r²SCAN+rVV10 in VASP. The learned potential PET-MAD ranked its faces and endings, and with D3 chose the arrangement, and but for magnetic metals and some other magnets set the film's thinning and inner displacements and each slab's far face, which DFT holds as they are. r²SCAN+rVV10 in our DFT code (PAW, 480 eV, dipole correction) relaxed up to 6 Å on each side of the interface, and the same atoms of each slab alone, for up to three pairs of endings. The values are those of the pair with the highest work of separation less the cost of its two cuts, which is the potential's less what the bare slabs gain in DFT. Band edges are those of the unstrained bulk crystals in HSE06, plus any spin–orbit shift from r²SCAN in VASP, lined up by the atoms' potentials in each slab's middle, and followed to the interface along any field there.", "check_against_measurements": {"summary": "The barriers were compared with published measurements on 249 pairs, whatever face was measured and with a pair's two barriers related by its measured gap, and were 0.45 eV off for electrons and 0.53 for holes (root mean square), with the largest misses on wide gaps. Their differences between two substrates under one metal beat predicting none, though for electrons only narrowly without the gaps of over 5 eV, but those between two metals on one substrate didn't: they were 0.44 eV off against 0.38, though 70% of those measured at 0.2 eV or more had the right sign. The works were compared with those of 62 pairs, mostly from liquid drops on ceramics or glass and then raised by 28% (the median by which the solid metals' calculated surface energies exceed their liquids' measured surface tensions), and were 0.76 J/m² too high on average, most of all on nitrides, SiC and diamond, and their differences were worse than predicting none (1.04 against 0.54 J/m²). The dipole is unchecked. Where two metals' barriers were calculated to differ by 0.65 eV or more, the measured difference was typically a third of that, so a ranking of metals is the calculation's, and may not hold in real contacts. The 25 electron barriers that were calculated at 0.6 eV or less, with 1.5 eV or more for holes, were 0.5 eV too low on average. About a fifth of the library was added after this comparison: most of its magnets, ordered alloys and semimetals, every crystal of over 24 atoms, and those with Pr, Nd or a noble gas. Eleven electron barriers with those metals, seven of them Cr's, were then 0.77 eV off, or 0.43 without Cr on BN, which was 2.2 eV too low. Three more were stopped unfinished.", "properties": {"electron barrier": {"bar": "missed, with an error in a change of substrate of 0.63 eV, against a bar of 0.40 and 1.31 for predicting no change", "least_change_taken_as_resolved": "0.65 eV"}, "hole barrier": {"bar": "missed, with an error in a change of substrate of 0.80 eV, against a bar of 0.40 and 1.71 for predicting no change", "least_change_taken_as_resolved": "0.8 eV"}}, "failed": {"a barrier's change between two metals on one substrate": "an error of 0.44 eV, against a bar of 0.40 and 0.38 for predicting no change", "work of separation": "an error in a change of 1.04 J/m², against a bar of 0.45 and 0.54 for predicting no change"}}, "known_limit": "Against measurements of liquid metals on crystals with a gap, this method's works of separation did worse than predicting no change. They are those of ideal, clean faces, and can be many times the measured ones, above all on diamond, SiC and nitrides. Where our DFT code holds a lanthanide's 4f shell in the core, it uses pslibrary's PAW files with an added f projector. That projector was set by agreement with VASP, so a repeat in VASP isn't wholly independent. Our DFT code often warns that a k-mesh, which is shifted off Γ, lacks the crystal's symmetry. For 107 bulk crystals with that warning, the HSE06 gaps were within 0.1 eV of VASP's. Its effect on the slabs is untested.", "warnings": ["The 4f electrons of Tb are held in the core, as for a trivalent atom, by pslibrary's PAW files with an added f projector that was set by agreement with VASP.", "Nothing tests how far the two crystals would react in time, or whether this interface could be grown. Other faces, endings or oxygen contents can give very different values."], "caution": "Some of these results are doubtful; see the notes after them.", "substrate": {"formula": "AgInO2", "space_group": "R-3m", "lattice_lengths_A": [3.275, 3.275, 18.912], "face": "(01-12)", "cells_in_the_ending": 1, "outer_planes_before_relaxing": "O, AgIn at 0.6 Å, O at 1.2 Å, O at 2.7 Å", "on_the_relaxed_bare_face": "each element's outermost atom lies at a depth of 0.0 Å for O, 0.6 Å for In and 0.7 Å for Ag", "hse06_gap_eV": 1.62, "r2scan_rvv10_gap_without_spin_orbit_coupling_eV": 0.7, "spin_orbit_coupling_included": true, "bare_ionisation_energy_eV": 6.28, "bare_electron_affinity_eV": 4.66}, "film": {"formula": "TbMg", "space_group": "Pm-3m", "lattice_lengths_A": [3.788, 3.788, 3.788], "face": "(100)", "cells_in_the_ending": 1, "outer_planes_before_relaxing": "Tb, Mg at 1.9 Å", "on_the_relaxed_bare_face": "each element's outermost atom lies at a depth of 0.0 Å for Tb and 1.9 Å for Mg", "note": "The lattice lengths are the unstrained crystal's, and the bare levels the strained film's.", "bare_work_function_eV": 2.92}, "fit": "8 cells of TbMg(100) on 5 of AgInO₂(01-12), with [010] along [20-2-1], in 107.8 Å² and 244 atoms; the film is strained by −2.9% and −3.3% in the plane and +4.3% along its normal", "values": {"electron_barrier_eV": -0.29, "hole_barrier_eV": 1.91, "work_of_separation_J_per_m2": 4.76, "shortest_distance_across_A": 2.01, "interface_dipole_eV": -1.45}, "standard_errors": {"electron_barrier_eV": 0.29, "hole_barrier_eV": 0.29, "interface_dipole_eV": 0.29}, "definitions": {"electron_barrier_eV": "The substrate's conduction edge less the Fermi level.", "hole_barrier_eV": "The Fermi level less the substrate's valence edge.", "work_of_separation_J_per_m2": "The energy to part the interface into two relaxed slabs, with the film still strained.", "shortest_distance_across_A": "The shortest distance between an atom of the substrate and one of the film.", "interface_dipole_eV": "How far joining raises the film's levels against the substrate's, from where a common vacuum level puts them.", "standard_errors": "Rough allowances for tied endings, a field in a slab, charge in r²SCAN's bands or a semimetal's gap on the k-mesh. They aren't statistical, and leave out the method's own error."}, "search": ["the learned potential PET-MAD, with D3's dispersion, relaxed 32 placings of 2 pairs of endings, and has a work of separation of 4.59 J/m² for this one", "AgInO₂ ends, before relaxing and in one cell of its face, in O, AgIn at 0.6 Å, O at 1.2 Å, O at 2.7 Å", "TbMg ends, before relaxing and in one cell of its face, in Tb, Mg at 1.9 Å", "the potential has no spin, and was given Y in place of Tb"], "other_endings": [], "bonding": "shortest distance across 2.01 Å (Mg–O, the film's atom first); contacts within 1.17 times their covalent radii and 0.7 Å of both atoms' shortest: Mg–O 3.7 per nm² at 2.01–2.03 Å, Tb–O 18.6 per nm² at 2.11–2.42 Å, Tb–Ag 1.9 per nm² at 2.75–2.86 Å, Mg–Ag 0.9 per nm² at 2.90 Å", "structure": {"cell_A": [[3.275, 6.582, 0.0], [-13.102, 6.582, 0.0], [0.0, 0.0, 53.76]], "symbols": "O Ag In O O Ag In O O Ag In O O Ag In O O Ag In O O Ag In O O Ag In O O Ag In O O Ag In O O Ag In O O Ag In O O Ag In O O Ag In O O Ag In O O Ag In O O Ag In O O Ag In O O Ag In O O Ag In O O Ag In O O Ag In O O Ag In O O Ag In O O Ag In O O Ag In O O Ag In O O Ag In O O Ag In O O Ag In O O Ag In O O Ag In O O Ag In O O Ag In O O Ag In O O Ag In O O Ag In O O Ag In O O Ag In O O Ag In O O Ag In O O Ag In O O Ag In O O Ag In O O Ag In O O Ag In O Mg Tb Mg Tb Mg Tb Mg Tb Mg Tb Mg Tb Mg Tb Mg Tb Mg Tb Mg Tb Mg Tb Mg Tb Mg Tb Mg Tb Mg Tb Mg Tb Mg Tb Mg Tb Mg Tb Mg Tb Mg Tb Mg Tb Mg Tb Mg Tb Mg Tb Mg Tb Mg Tb Mg Tb Mg Tb Mg Tb Mg Tb Mg Tb", "substrate_atoms": 180, "positions_from_the_learned_potential_A": [[-9.83, 8.63, 7.43], [-9.83, 6.66, 8.13], [-8.19, 9.75, 8.07], [-9.83, 11.18, 8.54], [-8.19, 9.46, 10.2], [-8.19, 7.47, 10.79], [-9.83, 10.78, 10.71], [-8.19, 12.05, 11.32], [-9.83, 10.26, 12.84], [-9.83, 8.27, 13.43], [-8.19, 11.56, 13.43], [-9.83, 12.87, 14.03], [-8.19, 11.08, 15.55], [-8.19, 9.09, 16.15], [-9.83, 12.38, 16.15], [-8.19, 7.1, 16.75], [-9.83, 11.89, 18.27], [-9.83, 9.9, 18.87], [-8.19, 6.61, 18.87], [-9.83, 7.92, 19.46], [-11.46, 6.12, 20.99], [-8.19, 10.72, 21.58], [-9.83, 7.43, 21.58], [-8.19, 8.73, 22.18], [-9.83, 6.94, 23.7], [-9.83, 11.53, 24.3], [-8.19, 8.24, 24.3], [-9.83, 9.55, 24.9], [-8.24, 7.71, 26.46], [-8.14, 12.26, 26.77], [-9.82, 9.09, 27.05], [-8.15, 10.3, 27.6], [-10.04, 9.62, 29.49], [-9.7, 6.45, 29.08], [-8.19, 10.78, 29.74], [1.19, 4.18, 31.77], [-6.55, 8.63, 7.43], [-6.55, 6.66, 8.13], [-4.91, 9.75, 8.07], [-6.55, 11.18, 8.54], [-4.91, 9.46, 10.2], [-4.91, 7.47, 10.79], [-6.55, 10.78, 10.71], [-8.19, 5.47, 11.32], [-6.55, 10.26, 12.84], [-6.55, 8.27, 13.43], [-8.19, 4.98, 13.43], [-9.83, 6.29, 14.03], [-8.19, 4.49, 15.55], [-4.91, 9.09, 16.15], [-9.83, 5.8, 16.15], [-4.91, 7.1, 16.75], [-9.83, 5.31, 18.27], [-6.55, 9.9, 18.87], [-4.91, 6.61, 18.87], [-6.55, 7.92, 19.46], [-8.19, 6.12, 20.99], [-8.19, 4.14, 21.58], [-6.55, 7.43, 21.58], [-4.91, 8.73, 22.18], [-6.55, 6.94, 23.7], [-9.83, 4.95, 24.3], [-4.91, 8.24, 24.3], [-6.55, 9.55, 24.9], [-4.92, 7.74, 26.42], [-8.23, 5.61, 26.8], [-6.58, 8.92, 27.1], [-5.02, 10.24, 27.68], [-6.6, 8.29, 29.35], [-7.03, 5.88, 29.44], [-5.02, 9.85, 29.89], [-9.61, 7.72, 32.08], [-3.28, 8.63, 7.43], [-3.27, 6.66, 8.13], [-4.91, 3.17, 8.07], [-6.55, 4.59, 8.54], [-4.91, 2.88, 10.2], [-1.64, 7.47, 10.79], [-6.55, 4.2, 10.71], [-4.91, 5.47, 11.32], [-6.55, 3.68, 12.84], [-3.28, 8.27, 13.43], [-4.91, 4.98, 13.43], [-6.55, 6.29, 14.03], [-4.91, 4.49, 15.55], [-4.91, 2.51, 16.15], [-6.55, 5.8, 16.15], [-1.64, 7.1, 16.75], [-6.55, 5.31, 18.27], [-6.55, 3.32, 18.87], [-1.64, 6.61, 18.87], [-3.28, 7.92, 19.46], [-4.91, 6.12, 20.99], [-4.91, 4.14, 21.58], [-3.28, 7.43, 21.58], [-1.64, 8.73, 22.18], [-3.28, 6.94, 23.7], [-6.55, 4.95, 24.3], [-1.64, 8.24, 24.3], [-3.28, 9.55, 24.9], [-1.63, 7.78, 26.46], [-4.93, 5.72, 26.73], [-3.32, 9.04, 27.04], [-4.89, 3.78, 27.43], [-3.22, 8.85, 29.17], [-2.22, 7.86, 30.89], [-5.03, 3.96, 29.53], [-6.44, 6.39, 32.3], [-0.0, 2.05, 7.43], [0.0, 0.08, 8.13], [-11.46, 9.75, 8.07], [-0.0, 4.59, 8.54], [-11.46, 9.46, 10.2], [-11.46, 7.47, 10.79], [0.0, 4.2, 10.71], [1.64, 5.47, 11.32], [0.0, 3.68, 12.84], [0.0, 1.69, 13.43], [1.64, 4.98, 13.43], [0.0, 6.29, 14.03], [1.64, 4.49, 15.55], [-11.46, 9.09, 16.15], [0.0, 5.8, 16.15], [-11.46, 7.1, 16.75], [0.0, 5.31, 18.27], [0.0, 3.32, 18.87], [-11.46, 6.61, 18.87], [0.0, 1.33, 19.46], [1.64, 6.12, 20.99], [1.64, 4.14, 21.58], [0.0, 0.85, 21.58], [-11.46, 8.73, 22.18], [0.0, 0.36, 23.7], [0.0, 4.95, 24.3], [-11.46, 8.24, 24.3], [0.0, 2.96, 24.9], [-11.43, 7.76, 26.47], [1.62, 5.79, 26.41], [0.04, 2.47, 27.03], [1.65, 3.86, 27.25], [0.22, 2.28, 29.26], [-12.52, 6.67, 29.32], [1.78, 4.95, 29.06], [0.92, 6.91, 32.42], [-3.28, 2.05, 7.43], [0.0, 6.66, 8.13], [-1.64, 3.17, 8.07], [-3.28, 4.59, 8.54], [-1.64, 2.88, 10.2], [-1.64, 0.89, 10.79], [-3.28, 4.2, 10.71], [-1.64, 5.47, 11.32], [-3.28, 3.68, 12.84], [-3.28, 1.69, 13.43], [-1.64, 4.98, 13.43], [-3.28, 6.29, 14.03], [-1.64, 4.49, 15.55], [-1.64, 2.51, 16.15], [-3.28, 5.8, 16.15], [1.64, 7.1, 16.75], [-3.28, 5.31, 18.27], [-3.28, 3.32, 18.87], [1.64, 6.61, 18.87], [0.0, 7.92, 19.46], [-1.64, 6.12, 20.99], [-1.64, 4.14, 21.58], [0.0, 7.43, 21.58], [-1.64, 2.15, 22.18], [0.0, 6.94, 23.7], [-3.28, 4.95, 24.3], [-1.64, 1.66, 24.3], [-3.28, 2.96, 24.9], [-1.63, 1.26, 26.47], [-1.61, 5.73, 26.77], [-3.27, 2.5, 27.01], [-1.63, 3.76, 27.53], [-3.28, 2.55, 29.64], [-0.5, 6.51, 29.26], [-1.36, 3.82, 29.64], [-3.32, 4.7, 32.36], [-6.88, 6.35, 46.33], [-9.34, 5.53, 44.29], [-6.88, 6.35, 42.29], [-9.34, 5.53, 40.33], [-6.88, 6.35, 38.35], [-9.33, 5.52, 36.27], [-6.94, 6.53, 34.31], [-9.76, 5.51, 31.95], [-3.61, 4.7, 46.33], [-6.06, 3.88, 44.29], [-3.61, 4.71, 42.29], [-6.06, 3.88, 40.33], [-3.61, 4.71, 38.35], [-6.11, 3.92, 36.26], [-3.47, 4.41, 34.36], [-6.37, 4.09, 32.37], [-0.33, 3.06, 46.33], [-2.79, 2.24, 44.29], [-0.33, 3.06, 42.29], [-2.79, 2.24, 40.33], [-0.33, 3.06, 38.35], [-2.81, 2.28, 36.57], [-0.36, 2.92, 34.37], [-2.97, 2.4, 31.82], [-10.16, 8.0, 46.33], [-12.61, 7.17, 44.29], [-10.16, 8.0, 42.29], [-12.62, 7.17, 40.33], [-10.16, 8.0, 38.35], [-12.54, 7.1, 36.23], [-9.97, 8.06, 34.06], [2.64, 5.68, 32.04], [-5.24, 9.64, 46.33], [-7.7, 8.82, 44.29], [-5.24, 9.64, 42.29], [-7.7, 8.82, 40.33], [-5.25, 9.64, 38.35], [-7.73, 8.8, 36.47], [-5.47, 9.57, 34.22], [-7.53, 8.14, 31.29], [-1.97, 8.0, 46.33], [-4.43, 7.17, 44.29], [-1.97, 8.0, 42.29], [-4.43, 7.17, 40.33], [-1.97, 8.0, 38.35], [-4.41, 7.14, 36.28], [-1.92, 8.07, 34.29], [-4.26, 6.66, 32.41], [1.31, 6.35, 46.33], [-1.15, 5.53, 44.29], [1.31, 6.35, 42.29], [-1.15, 5.53, 40.33], [1.31, 6.35, 38.35], [-1.15, 5.54, 36.37], [1.09, 6.8, 34.46], [-0.79, 5.38, 32.19], [-8.52, 11.29, 46.33], [-10.98, 10.46, 44.29], [-8.52, 11.29, 42.29], [-10.98, 10.47, 40.33], [-8.52, 11.29, 38.35], [-10.98, 10.5, 36.25], [-8.42, 11.02, 34.28], [-11.36, 8.83, 30.93]], "relaxed_positions_A": [[-9.83, 8.63, 7.43], [-9.83, 6.66, 8.13], [-8.19, 9.75, 8.07], [-9.83, 11.18, 8.54], [-8.19, 9.46, 10.2], [-8.19, 7.47, 10.79], [-9.83, 10.78, 10.71], [-8.19, 12.05, 11.32], [-9.83, 10.26, 12.84], [-9.83, 8.27, 13.43], [-8.19, 11.56, 13.43], [-9.83, 12.87, 14.03], [-8.19, 11.08, 15.55], [-8.19, 9.09, 16.15], [-9.83, 12.38, 16.15], [-8.19, 7.1, 16.75], [-9.83, 11.89, 18.27], [-9.83, 9.9, 18.87], [-8.19, 6.61, 18.87], [-9.83, 7.92, 19.46], [-11.46, 6.12, 20.99], [-8.19, 10.72, 21.58], [-9.83, 7.43, 21.58], [-8.19, 8.73, 22.18], [-9.83, 6.94, 23.7], [-9.83, 11.53, 24.3], [-8.19, 8.24, 24.3], [-9.83, 9.55, 24.9], [-8.25, 7.69, 26.42], [-8.14, 12.28, 26.72], [-9.82, 9.08, 27.11], [-8.16, 10.32, 27.51], [-9.5, 8.86, 29.48], [-9.74, 6.32, 29.05], [-8.31, 10.8, 29.63], [1.29, 4.29, 31.29], [-6.55, 8.63, 7.43], [-6.55, 6.66, 8.13], [-4.91, 9.75, 8.07], [-6.55, 11.18, 8.54], [-4.91, 9.46, 10.2], [-4.91, 7.47, 10.79], [-6.55, 10.78, 10.71], [-8.19, 5.47, 11.32], [-6.55, 10.26, 12.84], [-6.55, 8.27, 13.43], [-8.19, 4.98, 13.43], [-9.83, 6.29, 14.03], [-8.19, 4.49, 15.55], [-4.91, 9.09, 16.15], [-9.83, 5.8, 16.15], [-4.91, 7.1, 16.75], [-9.83, 5.31, 18.27], [-6.55, 9.9, 18.87], [-4.91, 6.61, 18.87], [-6.55, 7.92, 19.46], [-8.19, 6.12, 20.99], [-8.19, 4.14, 21.58], [-6.55, 7.43, 21.58], [-4.91, 8.73, 22.18], [-6.55, 6.94, 23.7], [-9.83, 4.95, 24.3], [-4.91, 8.24, 24.3], [-6.55, 9.55, 24.9], [-4.9, 7.72, 26.4], [-8.26, 5.6, 26.75], [-6.6, 8.89, 27.07], [-5.03, 10.24, 27.59], [-6.52, 8.22, 29.2], [-6.98, 5.85, 29.31], [-5.16, 9.9, 29.79], [-9.77, 7.62, 32.05], [-3.28, 8.63, 7.43], [-3.27, 6.66, 8.13], [-4.91, 3.17, 8.07], [-6.55, 4.59, 8.54], [-4.91, 2.88, 10.2], [-1.64, 7.47, 10.79], [-6.55, 4.2, 10.71], [-4.91, 5.47, 11.32], [-6.55, 3.68, 12.84], [-3.28, 8.27, 13.43], [-4.91, 4.98, 13.43], [-6.55, 6.29, 14.03], [-4.91, 4.49, 15.55], [-4.91, 2.51, 16.15], [-6.55, 5.8, 16.15], [-1.64, 7.1, 16.75], [-6.55, 5.31, 18.27], [-6.55, 3.32, 18.87], [-1.64, 6.61, 18.87], [-3.28, 7.92, 19.46], [-4.91, 6.12, 20.99], [-4.91, 4.14, 21.58], [-3.28, 7.43, 21.58], [-1.64, 8.73, 22.18], [-3.28, 6.94, 23.7], [-6.55, 4.95, 24.3], [-1.64, 8.24, 24.3], [-3.28, 9.55, 24.9], [-1.64, 7.75, 26.46], [-4.9, 5.71, 26.82], [-3.31, 9.04, 27.07], [-4.86, 3.76, 27.48], [-3.26, 8.94, 29.26], [-2.38, 8.12, 31.24], [-4.99, 3.91, 29.6], [-6.55, 6.46, 32.19], [-0.0, 2.05, 7.43], [0.0, 0.08, 8.13], [-11.46, 9.75, 8.07], [0.0, 4.59, 8.54], [-11.46, 9.46, 10.2], [-11.46, 7.47, 10.79], [0.0, 4.2, 10.71], [1.64, 5.47, 11.32], [0.0, 3.68, 12.84], [0.0, 1.69, 13.43], [1.64, 4.98, 13.43], [0.0, 6.29, 14.03], [1.64, 4.49, 15.55], [-11.46, 9.09, 16.15], [0.0, 5.8, 16.15], [-11.46, 7.1, 16.75], [0.0, 5.31, 18.27], [0.0, 3.32, 18.87], [-11.46, 6.61, 18.87], [0.0, 1.33, 19.46], [1.64, 6.12, 20.99], [1.64, 4.14, 21.58], [0.0, 0.85, 21.58], [-11.46, 8.73, 22.18], [0.0, 0.36, 23.7], [0.0, 4.95, 24.3], [-11.46, 8.24, 24.3], [0.0, 2.96, 24.9], [-11.42, 7.78, 26.44], [1.79, 5.69, 26.42], [0.07, 2.51, 27.01], [1.67, 3.86, 27.56], [0.24, 2.15, 29.16], [-12.73, 6.56, 29.26], [1.18, 5.47, 29.07], [0.89, 6.88, 32.39], [-3.28, 2.05, 7.43], [0.0, 6.66, 8.13], [-1.64, 3.17, 8.07], [-3.28, 4.59, 8.54], [-1.64, 2.88, 10.2], [-1.64, 0.89, 10.79], [-3.28, 4.2, 10.71], [-1.64, 5.47, 11.32], [-3.28, 3.68, 12.84], [-3.28, 1.69, 13.43], [-1.64, 4.98, 13.43], [-3.28, 6.29, 14.03], [-1.64, 4.49, 15.55], [-1.64, 2.51, 16.15], [-3.28, 5.8, 16.15], [1.64, 7.1, 16.75], [-3.28, 5.31, 18.27], [-3.28, 3.32, 18.87], [1.64, 6.61, 18.87], [0.0, 7.92, 19.46], [-1.64, 6.12, 20.99], [-1.64, 4.14, 21.58], [0.0, 7.43, 21.58], [-1.64, 2.15, 22.18], [0.0, 6.94, 23.7], [-3.28, 4.95, 24.3], [-1.64, 1.66, 24.3], [-3.28, 2.96, 24.9], [-1.61, 1.22, 26.44], [-1.69, 5.68, 26.74], [-3.26, 2.44, 27.04], [-1.63, 3.73, 27.53], [-3.28, 2.5, 29.62], [-1.37, 6.48, 29.4], [-1.34, 3.6, 29.63], [-2.96, 4.67, 32.37], [-6.92, 6.38, 46.28], [-9.38, 5.56, 44.25], [-6.92, 6.38, 42.25], [-9.38, 5.56, 40.28], [-6.92, 6.38, 38.31], [-9.34, 5.55, 36.25], [-6.91, 6.7, 34.18], [-9.94, 5.45, 31.91], [-3.64, 4.73, 46.28], [-6.1, 3.91, 44.25], [-3.64, 4.73, 42.25], [-6.1, 3.91, 40.28], [-3.65, 4.74, 38.31], [-6.12, 3.96, 36.24], [-3.44, 4.52, 34.32], [-6.75, 4.25, 32.28], [-0.37, 3.09, 46.28], [-2.83, 2.27, 44.25], [-0.37, 3.09, 42.25], [-2.83, 2.27, 40.28], [-0.37, 3.09, 38.31], [-2.87, 2.31, 36.53], [-0.37, 2.91, 34.38], [-2.99, 2.4, 31.83], [-10.2, 8.02, 46.28], [-12.65, 7.2, 44.25], [-10.2, 8.03, 42.25], [-12.65, 7.2, 40.28], [-10.2, 8.03, 38.31], [-12.59, 7.13, 36.29], [-10.1, 8.1, 33.99], [2.68, 5.73, 31.98], [-5.28, 9.67, 46.28], [-7.74, 8.85, 44.25], [-5.28, 9.67, 42.25], [-7.74, 8.85, 40.28], [-5.28, 9.67, 38.31], [-7.78, 8.81, 36.47], [-5.56, 9.54, 34.24], [-7.77, 8.12, 31.0], [-2.01, 8.02, 46.28], [-4.46, 7.2, 44.25], [-2.01, 8.03, 42.25], [-4.47, 7.2, 40.28], [-2.01, 8.03, 38.31], [-4.43, 7.17, 36.27], [-2.1, 8.12, 34.12], [-4.31, 6.31, 31.97], [1.27, 6.38, 46.28], [-1.19, 5.56, 44.25], [1.27, 6.38, 42.25], [-1.19, 5.56, 40.28], [1.27, 6.38, 38.31], [-1.19, 5.57, 36.42], [1.04, 6.76, 34.4], [-0.75, 5.3, 32.12], [-8.56, 11.32, 46.28], [-11.02, 10.49, 44.25], [-8.56, 11.32, 42.25], [-11.02, 10.49, 40.28], [-8.56, 11.32, 38.31], [-11.05, 10.53, 36.29], [-8.53, 11.02, 34.3], [-11.28, 8.82, 30.71]], "largest_force_eV_per_A": 0.062}, "notes_on_the_results": {"warnings": ["The Fermi level has reached r²SCAN's own conduction band, whose carriers hold it back, so the barriers are less sure. The edges are read just behind the relaxed atoms.", "A negative barrier's size isn't reliable, since the edges were corrected after the charge had settled, and the k-mesh misses the band's extremum. It means that there is little or no barrier, and that the other is about the gap.", "The joined cell has rearranged, moving an atom of O in AgInO₂ by 3.5 Å and an atom of Tb in TbMg by 2.4 Å, and another search could end elsewhere.", "The crystals have begun to react or mix, and the values include that. These atoms have lost at least half of their shortest bonds to their own crystal, and are bonded to the other: 5 Ag of AgInO₂ (from O to Tb), 2 In of AgInO₂ (from O to Tb), 1 O of AgInO₂ (from Ag to Tb) and 4 O of AgInO₂ (from In to Mg)."]}, "run_times": ["structure search with the learned potential PET-MAD and D3 (244 atoms): 489 s on 16 vCPUs (AMD EPYC).", "r²SCAN+rVV10 potentials and edges of a bulk crystal in our DFT code (4 atoms): 7 s on 16 vCPUs (Intel Xeon).", "HSE06 band edges of a bulk crystal in our DFT code (4 atoms): 6 s on 16 vCPUs (AMD EPYC).", "r²SCAN+rVV10 relaxation of a slab in our DFT code, 3 runs (64 to 244 atoms): 29 to 1,506 s each on 16 vCPUs (AMD EPYC, Intel Xeon).", "r²SCAN+rVV10 single point of a slab in our DFT code (244 atoms): 261 s on 60 vCPUs (AMD EPYC).", "r²SCAN+rVV10 single point of a slab in our DFT code (180 atoms): 295 s on 16 vCPUs (Intel Xeon).", "r²SCAN+rVV10 single point of a slab in our DFT code (64 atoms): 198 s on 16 vCPUs (Intel Xeon)."]}